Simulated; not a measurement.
{"formula": "Ac3PtO6", "space_group": "P2/m", "property": "altermagnetism and spin splitting", "method": {"name": "r²SCAN", "program": "dft", "known_error": "Its classing of a given order agreed with a second analysis for all 137 antiferromagnets in our tests, so it is as sure as the calculated order and structure."}, "notes": ["The values leave out spin–orbit coupling.", "The remaining notes are on the crystal's structure and ground state.", "The magnetic orders were compared without spin–orbit coupling, which is strong on Pt, and can change which is lowest.", "r²SCAN can choose the wrong magnetic order, or give one to a crystal that really has none."], "caution": "The crystal's structure or ground state is in some doubt; see the notes after the results.", "values": {"is_altermagnet": false, "largest_spin_moment_within_a_sphere_μB": 0.41}, "structure": {"cell": {"a": 4.193, "b": 5.818, "c": 7.116, "beta": 103.83}, "sites": [["Pt", "1a", 0, 0, 0], ["Ac", "1c", 0, 0, 0.5], ["Ac", "2n", 0.3833, 0.5, 0.2201], ["O", "2l", 0.5, 0.2538, 0.5], ["O", "4o", 0.1346, 0.2448, 0.8399]], "relaxed_in": "r²SCAN", "starting_structure": "a guess, made by putting other elements into another crystal's structure, and relaxing or resizing it with learned potentials"}, "ground_state": {"method": "r²SCAN", "program": "dft", "energy_above_hull_meV_per_atom": 0, "magnetic_order": "antiferromagnetic"}, "notes_on_the_results": {"notes": ["In the calculated order, spins are parallel out to 4.19 Å, and opposed in all of the Pt–Pt pairs at 5.82 Å and in all at 7.12 Å. The real crystal's pattern can be another.", "It isn't an altermagnet, since a translation takes one spin's atoms to the other's, which makes the two spins' bands the same at every k-point. None of the orders that were searched is one.", "The remaining notes are on the crystal's structure and ground state.", "Without a U, the gap in r²SCAN of a compound with moments on an open d shell can be several times too narrow."]}}